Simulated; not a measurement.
{"formula": "BaAl2Br8", "space_group": "P2/c", "property": "Bader charges", "method": {"name": "r²SCAN+rVV10, with Bader's analysis of the density", "program": "our DFT code", "known_error": "In our tests on over 100 crystals, our DFT code's and VASP's mean charges of an element differed by 0.01 e in the median, and by about 0.3 e at most, in perchlorates, where our DFT code's match a calculation with all the electrons."}, "notes": ["A Bader charge is not an oxidation state: in a salt it's usually smaller, and in an alloy it also counts how the atoms share the space.", "Our own script averages the atoms' charges, and gives any maximum of the density on a bond between two like atoms of a non-metal or metalloid to those atoms.", "The remaining notes are on the crystal's structure and ground state.", "The gap of a halide in r²SCAN+rVV10 is typically 25 to 35% too narrow, by our tests."], "values": {"mean_charges_e": {"Ba": 1.59, "Al": 2.36, "Br": -0.79}, "mean_basin_volumes_Å3": {"Ba": 27.5, "Al": 5.3, "Br": 41.4}}, "structure": {"cell": {"a": 7.985, "b": 7.46, "c": 13.145, "beta": 102.27}, "sites": [["Ba", "2e", 0, 0.1373, 0.25], ["Al", "4g", 0.204, 0.2782, 0.9447], ["Br", "4g", 0.0837, 0.2064, 0.6047], ["Br", "4g", 0.2608, 0.4408, 0.3869], ["Br", "4g", 0.2893, 0.2826, 0.1242], ["Br", "4g", 0.3561, 0.0673, 0.8724]], "relaxed_in": "r²SCAN+rVV10", "starting_structure": "a guess, made by putting other elements into another crystal's structure, and relaxing or resizing it with learned potentials"}, "ground_state": {"method": "r²SCAN+rVV10", "program": "our DFT code", "energy_above_hull_meV_per_atom": 0, "magnetic_order": "none"}, "notes_on_the_results": {"notes": ["The basins leave out 3% of the cell, where the density is under 0.001 electrons per bohr³."]}, "run_times": {"this_property": ["Our DFT code, r²SCAN+rVV10 single point with Bader charges (22 atoms, 60 k-points): 13 s on 16 vCPUs (AMD EPYC)."]}}